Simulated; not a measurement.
{"formula": "KNbS6", "space_group": "Cc", "property": "Bader charges", "method": {"name": "r²SCAN, with Bader's analysis of the density", "program": "our DFT code", "known_error": "In our tests on over 100 crystals, our DFT code's and VASP's mean charges of an element differed by 0.01 e in the median, and by about 0.3 e at most, in perchlorates, where our DFT code's match a calculation with all the electrons."}, "notes": ["Sites are numbered by element in the order of the structure's list, and are given only where an element's atoms differ by 0.05 e or more.", "A Bader charge is not an oxidation state: in a salt it's usually smaller, and in an alloy it also counts how the atoms share the space.", "Our own script averages the atoms' charges, and gives any maximum of the density on a bond between two like atoms of a non-metal or metalloid to those atoms.", "The remaining notes are on the crystal's structure and ground state.", "The gap in r²SCAN is typically 20 to 30% too narrow, by our tests."], "structure": {"cell": {"a": 7.927, "b": 13.702, "c": 7.268, "beta": 93.26}, "sites": [["K", "4a", 0, 0.1694, 0], ["Nb", "4a", 0.0043, 0.4856, 0.7302], ["S", "4a", 0.0989, 0.3156, 0.6456], ["S", "4a", 0.1918, 0.371, 0.1882], ["S", "4a", 0.1982, 0.0284, 0.307], ["S", "4a", 0.2424, 0.4753, 0.9953], ["S", "4a", 0.3611, 0.1021, 0.4872], ["S", "4a", 0.4118, 0.1275, 0.9694]], "relaxed_in": "r²SCAN", "starting_structure": "a guess, made by putting other elements into another crystal's structure, and relaxing or resizing it with learned potentials"}, "values": {"mean_charges_e": {"K": 0.85, "Nb": 1.91, "S": -0.46}, "charges_of_unlike_sites_e": {"S1": -0.5, "S2": -0.44, "S3": -0.46, "S4": -0.47, "S5": -0.44, "S6": -0.45}, "mean_basin_volumes_Å3": {"K": 21.7, "Nb": 11.6, "S": 26.5}}, "ground_state": {"method": "r²SCAN", "program": "our DFT code", "energy_above_hull_meV_per_atom": 0, "magnetic_order": "none"}, "notes_on_the_results": {"notes": ["The basins leave out 2% of the cell, where the density is under 0.001 electrons per bohr³."]}, "run_times": {"this_property": ["Our DFT code, r²SCAN single point with Bader charges (16 atoms, 96 k-points): 12 s on 16 vCPUs (AMD EPYC)."]}}